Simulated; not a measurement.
{"formula": "Cm2PN4", "space_group": "Pnma", "property": "orbital make-up of the electronic states", "method": {"name": "r²SCAN, with Löwdin's projections of the states", "program": "our DFT code", "known_error": "In our tests on 61 crystals, our DFT code and VASP agreed within 0.05 eV on a centre and 1 point on a share nine times in ten, but another choice of orbitals often changes a share by 10 to 60% of itself, and typically moves a centre by 0.1 eV, or by 0.3 for an early metal's d and 0.7 for a metal's p."}, "notes": ["Our DFT code projects the states on free atoms' orbitals, made orthogonal by Löwdin's method, and our own script averages over energy, so counts and shares are approximate.", "A shell's centre is the mean energy of the middle 80% of its filled states, over all its element's atoms, and its marks are the means around their 10% and 90% points. Its count includes its share of the bonds, so a formally empty shell has one too.", "What a shell has below the lowest energy that is counted, as in the 2s bands of N, O and F, is left out, so its count can be short.", "Energies are from the Fermi level, and states are counted down to −12 eV. A shell may have gaps between its marks, so its centre is a mean and needn't be a level. Weight in a distant band can pull a mark far out, and the centre too.", "In reality the 5f states of Cm are much changed by spin–orbit coupling and by correlation, which are left out, so their figures are only a rough guide.", "Densities of states are of both spins, and are converged to about 5%, except beside narrow peaks and in dips. Those at the Fermi level are averaged over about 0.1 eV, so beside a steep edge they take in its tail.", "The rest of the states lies in shells that aren't named, such as most elements' outer s, or in no orbital, as between the atoms. Most metals' empty p shells aren't projected on, so their neighbours' counts and shares take in part of that weight.", "The d shell of Cm is wide enough to take in part of the neighbours' states, so its weight in the filled states and at the Fermi level can be too high.", "The remaining notes are on the crystal's structure and ground state.", "Nearly all the compounds of Cm from which the hull is built are copies of like elements' compounds, so a missing competing phase is likelier than usual.", "r²SCAN can choose the wrong magnetic order in a metal."], "values": {"filled_shells": {"Cm 6d": {"electrons_per_atom": 1.4, "centre_eV": -3.31, "lower_mark_eV": -6.1, "upper_mark_eV": -1.0}, "Cm 5f": {"electrons_per_atom": 7.1, "centre_eV": -2.22, "lower_mark_eV": -3.0, "upper_mark_eV": -1.4}, "P 3p": {"electrons_per_atom": 1.1, "centre_eV": -5.29, "lower_mark_eV": -6.0, "upper_mark_eV": -3.6}, "N 2p": {"electrons_per_atom": 4.1, "centre_eV": -2.96, "lower_mark_eV": -5.9, "upper_mark_eV": -0.8}}, "states_at_the_fermi_level_per_eV_per_atom": 0.31, "mean_states_per_eV_per_atom_in_ranges_from_the_fermi_level": {"−1.5 to 0 eV": 0.61, "−0.3 to 0 eV": 0.3, "0 to 0.3 eV": 0.31, "0 to 1.5 eV": 0.095}, "shares_at_the_fermi_level_percent": {"N 2p": 68, "Cm 5f": 19, "Cm 6d": 8, "the rest": 3}, "states_at_the_fermi_level_per_eV_per_atom_of_its_element": {"Cm 6d": 0.094, "Cm 5f": 0.21, "P 3p": 0.011, "N 2p": 0.38}}, "structure": {"cell": {"a": 6.857, "b": 5.454, "c": 9.572}, "sites": [["Cm", "4c", -0.003, 0.25, 0.1961], ["Cm", "4c", 0.1541, 0.25, 0.5713], ["P", "4c", 0.2201, 0.25, 0.9206], ["N", "4c", 0.313, 0.25, 0.0795], ["N", "4c", 0.4845, 0.25, 0.5779], ["N", "8d", 0.1929, 0.5044, 0.3488]], "relaxed_in": "r²SCAN", "starting_structure": "a guess, made by putting other elements into another crystal's structure, with its cell estimated from like compounds, by learned potentials and a fit to DFT's volumes"}, "ground_state": {"method": "r²SCAN", "program": "our DFT code", "energy_above_hull_meV_per_atom": 0, "magnetic_order": "ferromagnetic"}, "notes_on_the_results": {"notes": ["Within 1.5 eV of the Fermi level the density of states, per eV and atom and averaged over about 0.1 eV, is highest (1.14) at the lower end of that range. Within 1.5 eV of the Fermi level it is lowest (0.000) at the upper end of that range.", "The remaining notes are on the crystal's structure and ground state.", "The ground state's Fermi level lies about 0.8 eV below a gap of about 1.7 eV, with 4 holes between them for every 28 atoms."]}, "run_times": {"this_property": ["Our DFT code, r²SCAN single point with density of states (28 atoms, 140 k-points, 840-point k-mesh for the density of states, spin-polarised): 5.6 min on 16 vCPUs (Intel Xeon)."]}}